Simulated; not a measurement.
{"material": "P4₂/mnm MgF₂(110) on Pa-3 RuTe₂(110)", "family": "junctions of semiconductors and insulators", "design": {"substrate": "RuTe2", "film": "MgF2", "fit": 1}, "method": "One abrupt interface between two stoichiometric slabs in vacuum, at 0 K, with the film strained to the substrate. Indices are on the axes of each space group's standard setting. Each crystal was relaxed beforehand in r²SCAN+rVV10 in VASP. The learned potential PET-MAD ranked its faces and endings, and with D3 chose the arrangement, and but for magnetic metals and some other magnets set the film's thinning and inner displacements and each slab's far face, which DFT holds as they are. r²SCAN+rVV10 in our DFT code (PAW, 480 eV, dipole correction) relaxed up to 6 Å on each side of the interface, and the same atoms of each slab alone, for up to three pairs of endings. The values are those of the pair with the highest work of separation less the cost of its two cuts, which is the potential's less what the bare slabs gain in DFT. Band edges are those of the unstrained bulk crystals in HSE06, plus any spin–orbit shift from r²SCAN in VASP, lined up by the atoms' potentials in each slab's middle, and followed to the interface along any field there.", "check_against_measurements": {"summary": "The valence offsets were compared with published measurements on 103 pairs, whatever face was measured, and the conduction offsets on 40, many of them derived from measured gaps. They were 0.91 and 0.93 eV off (root mean square). Half of the valence offsets were within 0.38 eV, but 19 missed by over 1 eV, and the worst by 3.9 eV. Sorted afterwards, those with a face that is said to be made neutral by a partly filled plane, or with a warning of a field, did no better than predicting no change, and those with a gap of over 6 eV were about 1.2 eV off. The work and the dipole are unchecked. About a fifth of the library was added after this comparison: most of its magnets, ordered alloys and semimetals, every crystal of over 24 atoms, and those with Pr, Nd or a noble gas.", "properties": {"valence offset": {"bar": "missed, with a mean error in a change of 0.92 eV, against a bar of 0.35 and 1.76 for predicting no change", "least_change_taken_as_resolved": "0.95 eV"}, "conduction offset": {"bar": "missed, with a mean error in a change of 0.70 eV, against a bar of 0.35 and 1.42 for predicting no change", "least_change_taken_as_resolved": "0.95 eV"}}}, "warnings": ["Nothing tests how far the two crystals would react in time, or whether this interface could be grown. Other faces, endings or oxygen contents can give very different values."], "caution": "Some of these results are doubtful; see the notes after them.", "substrate": {"formula": "RuTe2", "space_group": "Pa-3", "lattice_lengths_A": [6.417, 6.417, 6.417], "face": "(110)", "cells_in_the_ending": 1, "outer_planes_before_relaxing": "Te, Ru₂Te₂ at 1.1 Å, Te₂ at 2.3 Å (the cut goes through a plane of Te₂, and leaves it partly filled, with Te)", "on_the_relaxed_bare_face": "each element's outermost atom lies at a depth of 0.0 Å for Te and 1.2 Å for Ru", "hse06_gap_eV": 0.7, "r2scan_rvv10_gap_without_spin_orbit_coupling_eV": 0.26, "spin_orbit_coupling_included": true, "bare_ionisation_energy_eV": 5.59, "bare_electron_affinity_eV": 4.89}, "film": {"formula": "MgF2", "space_group": "P4_2/mnm", "lattice_lengths_A": [4.586, 4.586, 3.027], "face": "(110)", "cells_in_the_ending": 1, "outer_planes_before_relaxing": "F, Mg₂F₂ at 1.3 Å, F at 2.6 Å", "on_the_relaxed_bare_face": "each element's outermost atom lies at a depth of 0.0 Å for F and 1.1 Å for Mg", "note": "The lattice lengths are the unstrained crystal's, and the bare levels the strained film's.", "hse06_gap_eV": 9.63, "r2scan_rvv10_gap_without_spin_orbit_coupling_eV": 8.14, "spin_orbit_coupling_included": false, "bare_ionisation_energy_eV": 11.41, "bare_electron_affinity_eV": 1.78}, "fit": "3 cells of MgF₂(110) on 1 of RuTe₂(110), with [1-10] along [001], in 58.2 Å² and 168 atoms; the film is strained by −0.1% and −1.1% in the plane and +0.2% along its normal", "values": {"valence_offset_eV": -5.85, "conduction_offset_eV": 3.08, "work_of_separation_J_per_m2": 0.38, "shortest_distance_across_A": 2.59, "interface_dipole_eV": -0.03, "alignment": "straddling (type I), with the lower conduction edge in RuTe₂ and the higher valence edge in RuTe₂"}, "standard_errors": {}, "definitions": {"valence_offset_eV": "The film's valence edge less the substrate's.", "conduction_offset_eV": "The film's conduction edge less the substrate's.", "work_of_separation_J_per_m2": "The energy to part the interface into two relaxed slabs, with the film still strained.", "shortest_distance_across_A": "The shortest distance between an atom of the substrate and one of the film.", "interface_dipole_eV": "How far joining raises the film's levels against the substrate's, from where a common vacuum level puts them."}, "search": ["the learned potential PET-MAD, with D3's dispersion, relaxed 32 placings, and has a work of separation of 0.41 J/m² for this one", "RuTe₂ ends, before relaxing and in one cell of its face, in Te, Ru₂Te₂ at 1.1 Å, Te₂ at 2.3 Å (the cut goes through a plane of Te₂, and leaves it partly filled, with Te)", "MgF₂ ends, before relaxing and in one cell of its face, in F, Mg₂F₂ at 1.3 Å, F at 2.6 Å"], "other_endings": [], "bonding": "shortest distance across 2.59 Å (F–Te, the film's atom first); contacts within 1.17 times their covalent radii and 0.7 Å of both atoms' shortest: Mg–Te 1.7 per nm² at 2.97 Å", "structure": {"cell_A": [[6.417, 0.0, 0.0], [0.0, 9.075, 0.0], [0.0, 0.0, 56.0]], "symbols": "Te Ru Ru Te Te Te Te Ru Ru Te Te Te Te Ru Ru Te Te Te Te Ru Ru Te Te Te Te Ru Ru Te Te Te Te Ru Ru Te Te Te Te Ru Ru Te Te Te Te Ru Ru Te Te Te Te Ru Ru Te Te Te Te Ru Ru Te Te Te F Mg Mg F F F F Mg Mg F F F F Mg Mg F F F F Mg Mg F F F F Mg Mg F F F F Mg Mg F F F F Mg Mg F F F F Mg Mg F F F F Mg Mg F F F F Mg Mg F F F F Mg Mg F F F F Mg Mg F F F F Mg Mg F F F F Mg Mg F F F F Mg Mg F F F F Mg Mg F F F F Mg Mg F F F F Mg Mg F F F", "substrate_atoms": 60, "positions_from_the_learned_potential_A": [[2.89, 9.02, 6.63], [3.2, 2.18, 7.91], [3.14, 6.89, 7.96], [5.7, 1.11, 7.69], [0.91, 3.41, 7.73], [4.08, 4.56, 8.77], [0.74, 6.81, 8.81], [6.41, 9.07, 10.02], [0.02, 4.54, 10.02], [2.37, 1.15, 10.06], [4.03, 7.93, 10.07], [5.6, 2.28, 11.12], [2.41, 4.55, 11.14], [3.21, 6.81, 12.29], [3.21, 2.27, 12.29], [5.6, 5.66, 12.29], [0.81, 7.96, 12.29], [4.02, 0.0, 13.4], [0.81, 2.27, 13.44], [0.0, 4.54, 14.55], [0.0, 0.0, 14.55], [2.39, 5.69, 14.55], [4.02, 3.39, 14.55], [5.6, 6.81, 15.67], [2.39, 0.0, 15.71], [3.21, 2.27, 16.82], [3.21, 6.81, 16.82], [5.6, 1.12, 16.82], [0.81, 3.42, 16.82], [4.02, 4.54, 17.94], [0.81, 6.81, 17.97], [0.0, 0.0, 19.09], [0.0, 4.54, 19.09], [2.39, 1.15, 19.09], [4.02, 7.92, 19.09], [5.6, 2.27, 20.21], [2.39, 4.54, 20.24], [3.21, 6.81, 21.36], [3.21, 2.27, 21.36], [5.6, 5.66, 21.36], [0.81, 7.96, 21.36], [4.02, 0.0, 22.48], [0.81, 2.27, 22.51], [6.42, 4.54, 23.62], [0.0, 9.06, 23.62], [2.4, 5.7, 23.65], [4.02, 3.4, 23.63], [5.62, 6.79, 24.78], [2.38, 9.07, 24.77], [3.18, 2.27, 25.87], [3.22, 6.81, 25.9], [5.58, 1.09, 25.85], [0.77, 3.43, 25.88], [3.92, 4.56, 27.12], [0.84, 6.77, 27.13], [6.39, 0.08, 28.07], [6.32, 4.45, 28.04], [2.46, 1.16, 28.12], [4.06, 7.96, 28.23], [5.53, 2.25, 29.09], [4.17, 2.22, 49.37], [0.97, 2.22, 47.94], [4.17, 3.73, 48.21], [6.17, 3.73, 48.15], [2.18, 3.73, 48.16], [4.18, 2.22, 46.8], [0.97, 2.22, 46.04], [4.17, 2.22, 44.82], [0.97, 3.73, 44.74], [2.9, 3.73, 44.78], [5.45, 3.73, 44.78], [0.97, 2.22, 43.49], [4.18, 2.22, 42.81], [0.97, 2.22, 41.52], [4.18, 3.73, 41.52], [6.12, 3.74, 41.52], [2.23, 3.73, 41.52], [4.17, 2.22, 40.24], [0.97, 2.22, 39.56], [4.18, 2.22, 38.27], [0.97, 3.73, 38.27], [2.91, 3.74, 38.27], [5.44, 3.73, 38.27], [0.97, 2.22, 36.99], [4.18, 2.22, 36.31], [0.97, 2.22, 35.03], [4.17, 3.73, 35.06], [6.11, 3.74, 34.96], [2.23, 3.74, 35.02], [4.12, 2.22, 33.73], [1.06, 2.22, 33.07], [4.23, 2.22, 31.79], [1.02, 3.77, 31.75], [3.0, 3.77, 31.57], [5.47, 3.78, 31.9], [1.09, 2.24, 30.62], [4.17, 5.24, 49.37], [0.97, 5.24, 47.94], [4.17, 6.76, 48.21], [6.17, 6.76, 48.15], [2.18, 6.76, 48.16], [4.18, 5.24, 46.8], [0.97, 5.24, 46.04], [4.17, 5.24, 44.82], [0.97, 6.76, 44.74], [2.9, 6.75, 44.78], [5.45, 6.76, 44.78], [0.97, 5.24, 43.49], [4.18, 5.24, 42.81], [0.97, 5.24, 41.52], [4.18, 6.76, 41.52], [6.12, 6.76, 41.52], [2.23, 6.75, 41.52], [4.17, 5.24, 40.24], [0.97, 5.24, 39.56], [4.18, 5.24, 38.27], [0.97, 6.76, 38.27], [2.91, 6.76, 38.27], [5.44, 6.75, 38.27], [0.97, 5.24, 36.99], [4.18, 5.24, 36.31], [0.97, 5.25, 35.0], [4.16, 6.76, 35.08], [6.1, 6.75, 34.96], [2.23, 6.76, 35.03], [4.12, 5.26, 33.78], [1.07, 5.31, 32.98], [4.19, 5.25, 31.9], [0.97, 6.76, 31.52], [2.95, 6.73, 31.52], [5.42, 6.74, 31.66], [0.82, 5.17, 30.36], [4.17, 8.27, 49.37], [0.97, 8.27, 47.94], [4.17, 0.71, 48.21], [6.17, 0.71, 48.15], [2.18, 0.71, 48.16], [4.18, 8.27, 46.8], [0.97, 8.27, 46.04], [4.17, 8.27, 44.82], [0.97, 0.71, 44.74], [2.9, 0.7, 44.78], [5.45, 0.7, 44.78], [0.97, 8.27, 43.49], [4.18, 8.27, 42.81], [0.97, 8.27, 41.52], [4.18, 0.71, 41.52], [6.12, 0.71, 41.52], [2.23, 0.7, 41.52], [4.17, 8.27, 40.24], [0.97, 8.27, 39.56], [4.18, 8.27, 38.27], [0.97, 0.71, 38.27], [2.91, 0.71, 38.27], [5.44, 0.7, 38.27], [0.97, 8.27, 36.99], [4.18, 8.27, 36.31], [0.97, 8.26, 34.99], [4.17, 0.7, 35.03], [6.11, 0.7, 34.95], [2.23, 0.69, 35.01], [4.13, 8.23, 33.73], [1.06, 8.21, 32.97], [4.2, 8.25, 31.81], [1.01, 0.68, 31.75], [2.99, 0.68, 31.59], [5.46, 0.66, 31.87], [0.82, 8.34, 30.37]], "relaxed_positions_A": [[2.89, 9.02, 6.63], [3.2, 2.18, 7.91], [3.14, 6.89, 7.96], [5.7, 1.11, 7.69], [0.91, 3.41, 7.73], [4.08, 4.56, 8.77], [0.74, 6.81, 8.81], [6.41, 9.07, 10.02], [0.02, 4.54, 10.02], [2.37, 1.15, 10.06], [4.03, 7.93, 10.07], [5.6, 2.28, 11.12], [2.41, 4.55, 11.14], [3.21, 6.81, 12.29], [3.21, 2.27, 12.29], [5.6, 5.66, 12.29], [0.81, 7.96, 12.29], [4.02, 0.0, 13.4], [0.81, 2.27, 13.44], [0.0, 4.54, 14.55], [0.0, 0.0, 14.55], [2.39, 5.69, 14.55], [4.02, 3.39, 14.55], [5.6, 6.81, 15.67], [2.39, 0.0, 15.71], [3.21, 2.27, 16.82], [3.21, 6.81, 16.82], [5.6, 1.12, 16.82], [0.81, 3.42, 16.82], [4.02, 4.54, 17.94], [0.81, 6.81, 17.97], [0.0, 0.0, 19.09], [0.0, 4.54, 19.09], [2.39, 1.15, 19.09], [4.02, 7.92, 19.09], [5.6, 2.27, 20.21], [2.39, 4.54, 20.24], [3.21, 6.81, 21.36], [3.21, 2.27, 21.36], [5.6, 5.66, 21.36], [0.81, 7.96, 21.36], [4.02, 0.0, 22.48], [0.81, 2.27, 22.51], [6.41, 4.55, 23.63], [-0.0, 9.06, 23.64], [2.4, 5.7, 23.65], [4.01, 3.4, 23.63], [5.61, 6.78, 24.78], [2.39, 9.07, 24.77], [3.16, 2.27, 25.87], [3.23, 6.81, 25.92], [5.57, 1.1, 25.85], [0.75, 3.43, 25.87], [3.85, 4.54, 27.19], [0.85, 6.79, 27.11], [6.39, 0.08, 28.08], [6.32, 4.44, 28.03], [2.48, 1.17, 28.1], [4.09, 7.93, 28.19], [5.48, 2.25, 29.08], [4.2, 2.23, 49.38], [0.99, 2.23, 47.96], [4.2, 3.74, 48.23], [6.19, 3.74, 48.17], [2.21, 3.74, 48.18], [4.2, 2.23, 46.81], [0.99, 2.23, 46.05], [4.2, 2.23, 44.84], [0.99, 3.74, 44.75], [2.92, 3.74, 44.8], [5.47, 3.74, 44.8], [0.99, 2.23, 43.5], [4.2, 2.23, 42.82], [0.99, 2.23, 41.54], [4.2, 3.74, 41.54], [6.14, 3.74, 41.54], [2.26, 3.74, 41.54], [4.2, 2.23, 40.25], [0.99, 2.23, 39.57], [4.2, 2.23, 38.29], [0.99, 3.74, 38.29], [2.93, 3.74, 38.29], [5.47, 3.74, 38.29], [0.99, 2.23, 37.0], [4.2, 2.23, 36.32], [1.0, 2.23, 35.03], [4.2, 3.74, 35.05], [6.14, 3.75, 35.0], [2.26, 3.75, 35.05], [4.15, 2.23, 33.75], [1.09, 2.23, 33.09], [4.27, 2.23, 31.8], [1.06, 3.78, 31.75], [3.04, 3.78, 31.64], [5.51, 3.79, 31.93], [1.14, 2.26, 30.62], [4.2, 5.25, 49.38], [0.99, 5.25, 47.96], [4.2, 6.77, 48.23], [6.19, 6.76, 48.17], [2.21, 6.76, 48.18], [4.2, 5.25, 46.81], [0.99, 5.25, 46.05], [4.2, 5.25, 44.84], [0.99, 6.76, 44.75], [2.92, 6.76, 44.8], [5.47, 6.76, 44.8], [0.99, 5.25, 43.5], [4.2, 5.25, 42.82], [0.99, 5.25, 41.54], [4.2, 6.76, 41.54], [6.14, 6.77, 41.54], [2.26, 6.76, 41.54], [4.2, 5.25, 40.25], [0.99, 5.25, 39.57], [4.2, 5.25, 38.29], [0.99, 6.76, 38.29], [2.93, 6.77, 38.29], [5.47, 6.76, 38.29], [0.99, 5.25, 37.0], [4.2, 5.25, 36.32], [1.0, 5.26, 35.0], [4.19, 6.77, 35.07], [6.14, 6.77, 35.0], [2.26, 6.77, 35.07], [4.16, 5.28, 33.78], [1.1, 5.32, 33.01], [4.24, 5.26, 31.86], [1.02, 6.77, 31.54], [3.0, 6.75, 31.57], [5.47, 6.75, 31.71], [0.88, 5.2, 30.4], [4.2, 8.28, 49.38], [0.99, 8.28, 47.96], [4.2, 0.72, 48.23], [6.19, 0.71, 48.17], [2.21, 0.71, 48.18], [4.2, 8.28, 46.81], [0.99, 8.28, 46.05], [4.2, 8.28, 44.84], [0.99, 0.71, 44.75], [2.92, 0.71, 44.8], [5.47, 0.71, 44.8], [0.99, 8.28, 43.5], [4.2, 8.28, 42.82], [0.99, 8.28, 41.54], [4.2, 0.71, 41.54], [6.14, 0.72, 41.54], [2.26, 0.71, 41.54], [4.2, 8.28, 40.25], [0.99, 8.28, 39.57], [4.2, 8.28, 38.29], [0.99, 0.71, 38.29], [2.93, 0.72, 38.29], [5.47, 0.71, 38.29], [0.99, 8.28, 37.0], [4.2, 8.28, 36.32], [1.0, 8.27, 34.99], [4.2, 0.71, 35.03], [6.14, 0.71, 34.99], [2.26, 0.7, 35.05], [4.16, 8.25, 33.74], [1.1, 8.23, 32.99], [4.25, 8.26, 31.8], [1.05, 0.7, 31.73], [3.03, 0.68, 31.64], [5.51, 0.68, 31.91], [0.86, 8.35, 30.39]], "largest_force_eV_per_A": 0.04}, "notes_on_the_results": {"warnings": ["Alone, the slab of RuTe₂ has states deep in its gap, as a face that isn't fully reconstructed does. Its bare levels, the dipole and the work may therefore be far from a real surface's, and so may the line-up where the crystals hardly bond.", "The joined cell has next to no gap in r²SCAN, so the offsets depend on how the states there are filled."]}, "run_times": ["structure search with the learned potential PET-MAD and D3 (168 atoms): 347 s on 16 vCPUs (AMD EPYC).", "r²SCAN+rVV10 potentials and edges of a bulk crystal in our DFT code, 2 runs (6 to 12 atoms): 3 to 9 s each on 16 vCPUs (AMD EPYC).", "HSE06 band edges of a bulk crystal in our DFT code, 2 runs (6 to 12 atoms): 5 to 16 s each on 16 vCPUs (Intel Xeon).", "r²SCAN+rVV10 relaxation of a slab in our DFT code, 3 runs (60 to 168 atoms): 89 to 592 s each on 16 vCPUs (AMD EPYC).", "r²SCAN+rVV10 single point of a slab in our DFT code, 3 runs (60 to 168 atoms): 82 to 294 s each on 16 vCPUs (AMD EPYC)."]}